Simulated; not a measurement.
{"material": "I4/mmm CaO₂(001) on I4/mmm SrO₂(001)", "family": "junctions of semiconductors and insulators", "design": {"substrate": "SrO2", "film": "CaO2", "fit": 1}, "method": "One abrupt interface between two stoichiometric slabs in vacuum, at 0 K, with the film strained to the substrate. Indices are on the axes of each space group's standard setting. Each crystal was relaxed beforehand in r²SCAN+rVV10 in VASP. The learned potential PET-MAD ranked its faces and endings, and with D3 chose the arrangement, and but for magnetic metals and some other magnets set the film's thinning and inner displacements and each slab's far face, which DFT holds as they are. r²SCAN+rVV10 in our DFT code (PAW, 480 eV, dipole correction) relaxed up to 6 Å on each side of the interface, and the same atoms of each slab alone, for up to three pairs of endings. The values are those of the pair with the highest work of separation less the cost of its two cuts, which is the potential's less what the bare slabs gain in DFT. Band edges are those of the unstrained bulk crystals in HSE06, plus any spin–orbit shift, lined up by the atoms' potentials in each slab's middle, and followed to the interface along any field there. The spin–orbit shifts of SrO₂ are from r²SCAN in VASP.", "check_against_measurements": {"summary": "The valence offsets were compared with published measurements on 103 pairs, whatever face was measured, and the conduction offsets on 40, many of them derived from measured gaps. They were 0.91 and 0.93 eV off (root mean square). Half of the valence offsets were within 0.38 eV, but 19 missed by over 1 eV, and the worst by 3.9 eV. Sorted afterwards, those with a face that is said to be made neutral by a partly filled plane, or with a warning of a field, did no better than predicting no change, and those with a gap of over 6 eV were about 1.2 eV off. The work and the dipole are unchecked. About a fifth of the library was added after this comparison: most of its magnets, ordered alloys and semimetals, every crystal of over 24 atoms, and those with Pr, Nd or a noble gas.", "properties": {"valence offset": {"bar": "missed, with a mean error in a change of 0.92 eV, against a bar of 0.35 and 1.76 for predicting no change", "least_change_taken_as_resolved": "0.95 eV"}, "conduction offset": {"bar": "missed, with a mean error in a change of 0.70 eV, against a bar of 0.35 and 1.42 for predicting no change", "least_change_taken_as_resolved": "0.95 eV"}}}, "known_limit": "Our DFT code often warns that a k-mesh, which is shifted off Γ, lacks the crystal's symmetry. For 107 bulk crystals with that warning, the HSE06 gaps were within 0.1 eV of VASP's. Its effect on the slabs is untested.", "warnings": ["Nothing tests how far the two crystals would react in time, or whether this interface could be grown. Other faces, endings or oxygen contents can give very different values."], "caution": "Some of these results are doubtful; see the notes after them.", "substrate": {"formula": "SrO2", "space_group": "I4/mmm", "lattice_lengths_A": [3.532, 3.532, 6.64], "face": "(001)", "cells_in_the_ending": 1, "outer_planes_before_relaxing": "O, Sr at 0.7 Å, O at 1.5 Å", "on_the_relaxed_bare_face": "each element's outermost atom lies at a depth of 0.0 Å for O and 0.8 Å for Sr", "hse06_gap_eV": 4.7, "r2scan_rvv10_gap_without_spin_orbit_coupling_eV": 3.46, "spin_orbit_coupling_included": true, "bare_ionisation_energy_eV": 5.97, "bare_electron_affinity_eV": 1.27}, "film": {"formula": "CaO2", "space_group": "I4/mmm", "lattice_lengths_A": [3.273, 3.273, 6.634], "face": "(001)", "cells_in_the_ending": 1, "outer_planes_before_relaxing": "O, Ca at 0.8 Å, O at 1.5 Å", "on_the_relaxed_bare_face": "each element's outermost atom lies at a depth of 0.0 Å for O and 0.8 Å for Ca", "note": "The lattice lengths are the unstrained crystal's, and the bare levels the strained film's.", "hse06_gap_eV": 5.02, "r2scan_rvv10_gap_without_spin_orbit_coupling_eV": 3.51, "spin_orbit_coupling_included": false, "bare_ionisation_energy_eV": 6.34, "bare_electron_affinity_eV": 1.33}, "fit": "5 cells of CaO₂(001) on 4 of SrO₂(001), with [2-10] along [100], in 49.9 Å² and 162 atoms; the film is strained by −3.5% and −3.5% in the plane and +3.5% along its normal", "values": {"valence_offset_eV": -0.29, "conduction_offset_eV": 0.02, "work_of_separation_J_per_m2": 0.41, "shortest_distance_across_A": 2.47, "interface_dipole_eV": 0.08, "alignment": "between types I and II, as the two conduction edges are nearly level"}, "standard_errors": {}, "definitions": {"valence_offset_eV": "The film's valence edge less the substrate's.", "conduction_offset_eV": "The film's conduction edge less the substrate's.", "work_of_separation_J_per_m2": "The energy to part the interface into two relaxed slabs, with the film still strained.", "shortest_distance_across_A": "The shortest distance between an atom of the substrate and one of the film.", "interface_dipole_eV": "How far joining raises the film's levels against the substrate's, from where a common vacuum level puts them."}, "search": ["the learned potential PET-MAD, with D3's dispersion, relaxed 32 placings, and has a work of separation of 0.42 J/m² for this one", "SrO₂ ends, before relaxing and in one cell of its face, in O, Sr at 0.7 Å, O at 1.5 Å", "CaO₂ ends, before relaxing and in one cell of its face, in O, Ca at 0.8 Å, O at 1.5 Å"], "other_endings": [], "bonding": "shortest distance across 2.47 Å (O–O, the film's atom first); contacts within 1.17 times their covalent radii and 0.7 Å of both atoms' shortest: Ca–O 2.0 per nm² at 2.52 Å", "structure": {"cell_A": [[7.063, 0.0, 0.0], [0.0, 7.063, 0.0], [0.0, 0.0, 53.76]], "symbols": "O Sr O O Sr O O Sr O O Sr O O Sr O O Sr O O Sr O O Sr O O Sr O O Sr O O Sr O O Sr O O Sr O O Sr O O Sr O O Sr O O Sr O O Sr O O Sr O O Sr O O Sr O O Sr O O Sr O O Sr O O Ca O O Ca O O Ca O O Ca O O Ca O O Ca O O Ca O O Ca O O Ca O O Ca O O Ca O O Ca O O Ca O O Ca O O Ca O O Ca O O Ca O O Ca O O Ca O O Ca O O Ca O O Ca O O Ca O O Ca O O Ca O O Ca O O Ca O O Ca O O Ca O O Ca O", "substrate_atoms": 72, "positions_from_the_learned_potential_A": [[3.53, 3.52, 7.29], [1.76, 1.76, 8.09], [3.53, 3.53, 8.8], [1.76, 1.77, 10.64], [7.06, 0.0, 11.4], [1.77, 1.77, 12.14], [0.0, 0.0, 13.96], [1.77, 1.77, 14.71], [0.0, 0.0, 15.46], [1.77, 1.77, 17.28], [0.0, 0.0, 18.03], [1.77, 1.77, 18.78], [0.0, 0.0, 20.6], [1.77, 1.76, 21.36], [7.06, 7.05, 22.09], [1.77, 1.77, 23.9], [7.06, 0.02, 24.67], [1.77, 1.77, 25.4], [3.53, 7.06, 7.29], [1.76, 5.29, 8.09], [3.53, 7.06, 8.8], [1.76, 5.3, 10.64], [7.06, 3.53, 11.4], [1.77, 5.3, 12.14], [0.0, 3.53, 13.96], [1.77, 5.3, 14.71], [0.0, 3.53, 15.46], [1.77, 5.3, 17.28], [0.0, 3.53, 18.03], [1.77, 5.3, 18.78], [0.0, 3.53, 20.6], [1.77, 5.29, 21.36], [7.06, 3.54, 22.09], [1.75, 5.29, 23.9], [0.02, 3.54, 24.67], [1.78, 5.3, 25.39], [7.06, 3.52, 7.29], [5.29, 1.76, 8.09], [7.06, 3.53, 8.8], [5.29, 1.77, 10.64], [3.53, 0.0, 11.4], [5.3, 1.77, 12.14], [3.53, 0.0, 13.96], [5.3, 1.77, 14.71], [3.53, 0.0, 15.46], [5.3, 1.77, 17.28], [3.53, 0.0, 18.03], [5.3, 1.77, 18.78], [3.53, 0.0, 20.6], [5.3, 1.76, 21.36], [3.55, 7.05, 22.09], [5.31, 1.79, 23.9], [3.51, 7.06, 24.66], [5.3, 1.75, 25.39], [7.06, 7.06, 7.29], [5.29, 5.29, 8.09], [7.06, 7.06, 8.8], [5.29, 5.3, 10.64], [3.53, 3.53, 11.4], [5.3, 5.3, 12.14], [3.53, 3.53, 13.96], [5.3, 5.3, 14.71], [3.53, 3.53, 15.46], [5.3, 5.3, 17.28], [3.53, 3.53, 18.03], [5.3, 5.3, 18.78], [3.53, 3.53, 20.6], [5.3, 5.29, 21.35], [3.54, 3.53, 22.09], [5.27, 5.31, 24.0], [3.54, 3.51, 24.68], [5.33, 5.29, 25.5], [3.73, 1.09, 46.47], [3.02, 6.03, 45.65], [3.73, 1.09, 44.95], [3.01, 6.05, 43.0], [3.72, 1.1, 42.23], [3.02, 6.04, 41.49], [3.72, 1.1, 39.57], [3.02, 6.04, 38.81], [3.72, 1.1, 38.06], [3.02, 6.04, 36.14], [3.72, 1.1, 35.38], [3.02, 6.04, 34.62], [3.72, 1.1, 32.7], [3.03, 6.04, 31.98], [3.73, 1.11, 31.19], [3.09, 6.03, 29.19], [3.73, 1.1, 28.64], [2.97, 6.07, 27.67], [5.14, 5.32, 46.47], [4.44, 3.21, 45.65], [5.14, 5.33, 44.95], [4.43, 3.22, 43.0], [5.13, 5.34, 42.23], [4.43, 3.22, 41.49], [5.14, 5.34, 39.57], [4.43, 3.22, 38.81], [5.14, 5.34, 38.06], [4.43, 3.22, 36.14], [5.14, 5.34, 35.38], [4.43, 3.22, 34.62], [5.14, 5.34, 32.7], [4.43, 3.23, 31.98], [5.13, 5.34, 31.19], [4.43, 3.28, 29.17], [5.14, 5.33, 28.13], [4.4, 3.15, 27.66], [0.9, 6.74, 46.47], [0.2, 4.62, 45.65], [0.9, 6.74, 44.95], [0.19, 4.63, 43.0], [0.9, 6.75, 42.23], [0.19, 4.63, 41.49], [0.9, 6.75, 39.57], [0.19, 4.63, 38.81], [0.9, 6.75, 38.06], [0.19, 4.63, 36.14], [0.9, 6.75, 35.38], [0.19, 4.63, 34.62], [0.9, 6.75, 32.7], [0.18, 4.63, 31.97], [0.9, 6.74, 31.19], [0.13, 4.62, 29.19], [0.92, 6.73, 28.65], [0.25, 4.6, 27.68], [2.32, 3.91, 46.47], [1.61, 1.79, 45.65], [2.32, 3.91, 44.95], [1.6, 1.81, 43.0], [2.31, 3.92, 42.23], [1.6, 1.8, 41.49], [2.31, 3.92, 39.57], [1.6, 1.8, 38.81], [2.31, 3.92, 38.06], [1.6, 1.8, 36.14], [2.31, 3.92, 35.38], [1.6, 1.8, 34.62], [2.31, 3.92, 32.7], [1.6, 1.81, 31.95], [2.3, 3.94, 31.19], [1.6, 1.8, 29.37], [2.3, 3.92, 28.61], [1.6, 1.79, 27.86], [6.55, 2.5, 46.47], [5.85, 0.38, 45.65], [6.55, 2.5, 44.95], [5.84, 0.39, 43.0], [6.55, 2.51, 42.23], [5.84, 0.39, 41.49], [6.55, 2.51, 39.57], [5.84, 0.39, 38.81], [6.55, 2.51, 38.06], [5.84, 0.39, 36.14], [6.55, 2.51, 35.38], [5.84, 0.39, 34.62], [6.55, 2.51, 32.7], [5.84, 0.38, 31.98], [6.53, 2.51, 31.19], [5.84, 0.32, 29.2], [6.54, 2.49, 28.62], [5.88, 0.43, 27.69]], "relaxed_positions_A": [[3.53, 3.52, 7.29], [1.76, 1.76, 8.09], [3.53, 3.53, 8.8], [1.76, 1.77, 10.64], [7.06, 0.0, 11.4], [1.77, 1.77, 12.14], [0.0, 0.0, 13.96], [1.77, 1.77, 14.71], [0.0, 0.0, 15.46], [1.77, 1.77, 17.28], [0.0, 0.0, 18.03], [1.77, 1.77, 18.78], [0.0, 0.0, 20.6], [1.77, 1.77, 21.35], [7.05, 7.05, 22.09], [1.77, 1.76, 23.88], [7.05, 0.02, 24.64], [1.77, 1.77, 25.38], [3.53, 7.06, 7.29], [1.76, 5.29, 8.09], [3.53, 7.06, 8.8], [1.76, 5.3, 10.64], [7.06, 3.53, 11.4], [1.77, 5.3, 12.14], [0.0, 3.53, 13.96], [1.77, 5.3, 14.71], [0.0, 3.53, 15.46], [1.77, 5.3, 17.28], [0.0, 3.53, 18.03], [1.77, 5.3, 18.78], [0.0, 3.53, 20.6], [1.77, 5.3, 21.35], [7.05, 3.54, 22.09], [1.75, 5.29, 23.89], [0.01, 3.54, 24.64], [1.77, 5.3, 25.39], [7.06, 3.52, 7.29], [5.29, 1.76, 8.09], [7.06, 3.53, 8.8], [5.29, 1.77, 10.64], [3.53, 0.0, 11.4], [5.3, 1.77, 12.14], [3.53, 0.0, 13.96], [5.3, 1.77, 14.71], [3.53, 0.0, 15.46], [5.3, 1.77, 17.28], [3.53, 0.0, 18.03], [5.3, 1.77, 18.78], [3.53, 0.0, 20.6], [5.3, 1.76, 21.35], [3.55, 7.05, 22.09], [5.3, 1.78, 23.89], [3.51, 7.06, 24.63], [5.29, 1.76, 25.39], [7.06, 7.06, 7.29], [5.29, 5.29, 8.09], [7.06, 7.06, 8.8], [5.29, 5.3, 10.64], [3.53, 3.53, 11.4], [5.3, 5.3, 12.14], [3.53, 3.53, 13.96], [5.3, 5.3, 14.71], [3.53, 3.53, 15.46], [5.3, 5.3, 17.28], [3.53, 3.53, 18.03], [5.3, 5.3, 18.78], [3.53, 3.53, 20.6], [5.3, 5.3, 21.33], [3.55, 3.54, 22.09], [5.27, 5.31, 24.01], [3.53, 3.51, 24.65], [5.31, 5.3, 25.51], [3.73, 1.08, 46.42], [3.03, 6.03, 45.61], [3.73, 1.08, 44.9], [3.02, 6.04, 42.95], [3.73, 1.1, 42.19], [3.02, 6.04, 41.44], [3.73, 1.09, 39.53], [3.02, 6.04, 38.77], [3.73, 1.09, 38.01], [3.02, 6.04, 36.09], [3.73, 1.1, 35.33], [3.02, 6.04, 34.58], [3.73, 1.09, 32.66], [3.03, 6.04, 31.91], [3.74, 1.1, 31.16], [3.1, 6.03, 29.16], [3.74, 1.1, 28.6], [2.97, 6.08, 27.65], [5.15, 5.32, 46.42], [4.44, 3.2, 45.61], [5.15, 5.32, 44.9], [4.43, 3.22, 42.95], [5.14, 5.33, 42.19], [4.43, 3.21, 41.44], [5.14, 5.33, 39.53], [4.44, 3.21, 38.77], [5.14, 5.33, 38.01], [4.43, 3.21, 36.09], [5.14, 5.33, 35.33], [4.43, 3.21, 34.58], [5.14, 5.33, 32.66], [4.43, 3.23, 31.92], [5.14, 5.33, 31.16], [4.44, 3.29, 29.14], [5.15, 5.33, 28.02], [4.41, 3.15, 27.63], [0.91, 6.73, 46.42], [0.2, 4.62, 45.61], [0.91, 6.74, 44.9], [0.19, 4.63, 42.95], [0.9, 6.75, 42.19], [0.2, 4.63, 41.44], [0.9, 6.75, 39.53], [0.2, 4.63, 38.77], [0.9, 6.75, 38.01], [0.2, 4.63, 36.09], [0.9, 6.75, 35.33], [0.2, 4.63, 34.58], [0.9, 6.75, 32.66], [0.18, 4.63, 31.9], [0.91, 6.73, 31.16], [0.14, 4.62, 29.16], [0.92, 6.73, 28.62], [0.26, 4.6, 27.65], [2.32, 3.91, 46.42], [1.61, 1.79, 45.61], [2.32, 3.91, 44.9], [1.61, 1.8, 42.95], [2.31, 3.92, 42.19], [1.61, 1.8, 41.44], [2.31, 3.92, 39.53], [1.61, 1.8, 38.77], [2.32, 3.92, 38.01], [1.61, 1.8, 36.09], [2.32, 3.92, 35.33], [1.61, 1.8, 34.58], [2.31, 3.92, 32.66], [1.61, 1.8, 31.88], [2.31, 3.93, 31.16], [1.61, 1.81, 29.35], [2.31, 3.93, 28.56], [1.6, 1.79, 27.84], [6.56, 2.5, 46.42], [5.85, 0.38, 45.61], [6.56, 2.5, 44.9], [5.84, 0.39, 42.95], [6.55, 2.51, 42.19], [5.85, 0.39, 41.44], [6.55, 2.51, 39.53], [5.85, 0.39, 38.77], [6.55, 2.51, 38.01], [5.85, 0.39, 36.09], [6.55, 2.51, 35.33], [5.85, 0.39, 34.58], [6.55, 2.51, 32.66], [5.84, 0.38, 31.9], [6.54, 2.5, 31.16], [5.85, 0.32, 29.17], [6.54, 2.49, 28.58], [5.88, 0.44, 27.67]], "largest_force_eV_per_A": 0.041}, "notes_on_the_results": {"warnings": ["In the slab of CaO₂, the elements' potentials have shifted from the bulk's by amounts that differ by 0.55 eV, and their mean places its edges.", "The comparison with measurements had no search of the whole zone, and took every spin–orbit shift from r²SCAN, so it doesn't test how the edges of CaO₂ are found here."]}, "run_times": ["structure search with the learned potential PET-MAD and D3 (162 atoms): 337 s on 16 vCPUs (AMD EPYC).", "r²SCAN+rVV10 potentials and edges of a bulk crystal in our DFT code, 2 runs (3 atoms): 4 to 7 s each on 16 vCPUs (AMD EPYC, Intel Xeon).", "HSE06 band edges of a bulk crystal in our DFT code, 2 runs (3 atoms): 6 to 8 s each on 16 vCPUs (AMD EPYC, Intel Xeon).", "r²SCAN+rVV10 relaxation of a slab in our DFT code, 3 runs (72 to 162 atoms): 53 to 431 s each on 16 vCPUs (Intel Xeon).", "r²SCAN+rVV10 single point of a slab in our DFT code, 3 runs (72 to 162 atoms): 109 to 249 s each on 16 vCPUs (Intel Xeon).", "HSE06 band edges of SrO₂, at listed points and over the zone, in our DFT code (3 atoms): 11 s on 16 vCPUs (Intel Xeon).", "HSE06 band edges of CaO₂, at listed points and over the zone, in our DFT code (3 atoms): 11 s on 16 vCPUs (AMD EPYC)."]}